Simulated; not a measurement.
{"material": "Pmc2₁ AlInN₂(010) [wurtzite (10-10)] on R-3m AgScO₂(0001)", "family": "junctions of semiconductors and insulators", "design": {"substrate": "AgScO2", "film": "AlInN2", "fit": 1}, "method": "One abrupt interface between two stoichiometric slabs in vacuum, at 0 K, with the film strained to the substrate. Indices are on the axes of each space group's standard setting. Each crystal was relaxed beforehand in r²SCAN+rVV10 in VASP. The learned potential PET-MAD ranked its faces and endings, and with D3 chose the arrangement, and but for magnetic metals and some other magnets set the film's thinning and inner displacements and each slab's far face, which DFT holds as they are. r²SCAN+rVV10 in our DFT code (PAW, 480 eV, dipole correction) relaxed up to 6 Å on each side of the interface, and the same atoms of each slab alone, for up to three pairs of endings. The values are those of the pair with the highest work of separation less the cost of its two cuts, which is the potential's less what the bare slabs gain in DFT. Band edges are those of the unstrained bulk crystals in HSE06, plus any spin–orbit shift from r²SCAN in VASP, lined up by the atoms' potentials in each slab's middle, and followed to the interface along any field there.", "check_against_measurements": {"summary": "The valence offsets were compared with published measurements on 103 pairs, whatever face was measured, and the conduction offsets on 40, many of them derived from measured gaps. They were 0.91 and 0.93 eV off (root mean square). Half of the valence offsets were within 0.38 eV, but 19 missed by over 1 eV, and the worst by 3.9 eV. Sorted afterwards, those with a face that is said to be made neutral by a partly filled plane, or with a warning of a field, did no better than predicting no change, and those with a gap of over 6 eV were about 1.2 eV off. The work and the dipole are unchecked. About a fifth of the library was added after this comparison: most of its magnets, ordered alloys and semimetals, every crystal of over 24 atoms, and those with Pr, Nd or a noble gas.", "properties": {"valence offset": {"bar": "missed, with a mean error in a change of 0.92 eV, against a bar of 0.35 and 1.76 for predicting no change", "least_change_taken_as_resolved": "0.95 eV"}, "conduction offset": {"bar": "missed, with a mean error in a change of 0.70 eV, against a bar of 0.35 and 1.42 for predicting no change", "least_change_taken_as_resolved": "0.95 eV"}}}, "known_limit": "Our DFT code often warns that a k-mesh, which is shifted off Γ, lacks the crystal's symmetry. For 107 bulk crystals with that warning, the HSE06 gaps were within 0.1 eV of VASP's. Its effect on the slabs is untested.", "warnings": ["Under this face, AlInN₂'s ordered cell has planes with unlike shares of In and Al, where a random alloy's are alike. So its bare levels and the values belong to this ordering and ending, and needn't be the alloy's.", "AlInN₂ is a small ordered cell, which stands for a crystal whose mixed atoms are usually disordered. Its gap and band edges may differ from a random one's by a few tenths of an eV.", "Nothing tests how far the two crystals would react in time, or whether this interface could be grown. Other faces, endings or oxygen contents can give very different values."], "caution": "Some of these results are doubtful; see the notes after them.", "substrate": {"formula": "AgScO2", "space_group": "R-3m", "lattice_lengths_A": [3.199, 3.199, 18.572], "face": "(0001)", "cells_in_the_ending": 2, "outer_planes_before_relaxing": "Ag, O₂ at 2.1 Å", "on_the_relaxed_bare_face": "each element's outermost atom lies at a depth of 0.0 Å for Ag, 1.4 Å for O and 2.4 Å for Sc", "hse06_gap_eV": 3.52, "r2scan_rvv10_gap_without_spin_orbit_coupling_eV": 2.52, "spin_orbit_coupling_included": true, "bare_ionisation_energy_eV": 4.55, "bare_electron_affinity_eV": 1.03}, "film": {"formula": "AlInN2", "space_group": "Pmc2_1", "lattice_lengths_A": [3.288, 5.762, 5.368], "face": "(010)", "cells_in_the_ending": 1, "outer_planes_before_relaxing": "InN, AlN at 1.0 Å, AlN at 2.7 Å", "on_the_relaxed_bare_face": "each element's outermost atom lies at a depth of 0.0 Å for N, 0.2 Å for In and 0.8 Å for Al", "note": "The lattice lengths are the unstrained crystal's, and the bare levels the strained film's.", "hse06_gap_eV": 2.51, "r2scan_rvv10_gap_without_spin_orbit_coupling_eV": 1.75, "spin_orbit_coupling_included": true, "bare_ionisation_energy_eV": 6.18, "bare_electron_affinity_eV": 3.66}, "fit": "1 cell of AlInN₂(010) on 2 of AgScO₂(0001), with [100] along [11-20], in 17.7 Å² and 56 atoms; the film is strained by +3.2% and −2.7% in the plane and +0.1% along its normal", "values": {"valence_offset_eV": -0.56, "conduction_offset_eV": -1.57, "work_of_separation_J_per_m2": 2.25, "shortest_distance_across_A": 2.12, "interface_dipole_eV": 1.06, "alignment": "staggered (type II), with the lower conduction edge in AlInN₂ and the higher valence edge in AgScO₂"}, "standard_errors": {}, "definitions": {"valence_offset_eV": "The film's valence edge less the substrate's.", "conduction_offset_eV": "The film's conduction edge less the substrate's.", "work_of_separation_J_per_m2": "The energy to part the interface into two relaxed slabs, with the film still strained.", "shortest_distance_across_A": "The shortest distance between an atom of the substrate and one of the film.", "interface_dipole_eV": "How far joining raises the film's levels against the substrate's, from where a common vacuum level puts them."}, "search": ["the learned potential PET-MAD, with D3's dispersion, relaxed 32 placings, and has a work of separation of 2.23 J/m² for this one", "AgScO₂(0001) is made neutral by a partly filled outer plane, and ends, before relaxing and in 2 cells of its face, in Ag, O₂ at 2.1 Å", "AlInN₂ ends, before relaxing and in one cell of its face, in InN, AlN at 1.0 Å, AlN at 2.7 Å", "AlInN₂'s indices are on its ordered cell's axes, and its (010) is the (10-10) face of its parent wurtzite"], "other_endings": [], "bonding": "shortest distance across 2.12 Å (N–Ag, the film's atom first); contacts within 1.17 times their covalent radii and 0.7 Å of both atoms' shortest: N–Ag 5.6 per nm² at 2.12 Å, In–Ag 5.6 per nm² at 2.75 Å", "structure": {"cell_A": [[-1.6, 2.771, 0.0], [-4.799, -2.771, 0.0], [0.0, 0.0, 53.76]], "symbols": "Ag O O Sc Sc O O Ag Ag O O Sc Sc O O Ag Ag O O Sc Sc O O Ag In N Al N N Al N In In N Al N N Al N In In N Al N N Al N In In N Al N N Al N In", "substrate_atoms": 24, "positions_from_the_learned_potential_A": [[-4.7, -0.86, 6.85], [-3.21, -0.0, 8.32], [-4.79, -2.76, 8.24], [-1.62, 0.92, 9.25], [-3.18, -1.83, 9.38], [-4.83, -0.94, 10.34], [-1.58, -0.91, 10.33], [-3.2, 1.85, 12.4], [-4.8, -0.92, 12.4], [-3.2, 1.85, 14.46], [-4.8, -0.92, 14.46], [-1.6, 2.77, 15.49], [-3.2, -0.0, 15.49], [-4.8, 0.92, 16.52], [-1.6, 0.92, 16.52], [-1.6, 0.92, 18.59], [-4.8, 0.92, 18.59], [-1.57, 0.93, 20.63], [-4.8, 0.92, 20.65], [-4.8, -0.93, 21.74], [-3.18, 1.85, 21.59], [-3.16, 0.01, 22.7], [-1.62, 2.75, 22.69], [-1.99, 0.69, 24.3], [-1.7, 0.84, 46.71], [-3.46, -0.17, 46.91], [-4.71, 0.96, 46.11], [-6.36, 0.0, 45.87], [-3.94, 1.4, 44.36], [-2.3, 2.35, 44.13], [-1.0, 1.25, 43.29], [-3.89, -0.41, 43.24], [-1.5, 0.97, 41.22], [-3.41, -0.14, 41.15], [-4.69, 0.97, 40.26], [-6.35, 0.02, 40.1], [-3.95, 1.41, 38.58], [-2.3, 2.36, 38.42], [-1.01, 1.25, 37.54], [-3.9, -0.42, 37.47], [-1.5, 0.97, 35.45], [-3.41, -0.14, 35.38], [-4.69, 0.97, 34.5], [-6.35, 0.02, 34.33], [-3.95, 1.41, 32.81], [-2.3, 2.36, 32.65], [-1.01, 1.25, 31.77], [-3.9, -0.42, 31.7], [-1.5, 0.97, 29.7], [-3.41, -0.13, 29.62], [-4.7, 0.97, 28.75], [-6.35, 0.02, 28.59], [-3.94, 1.41, 27.05], [-2.28, 2.37, 26.89], [-0.98, 1.27, 26.06], [-3.93, -0.44, 25.95]], "relaxed_positions_A": [[-4.7, -0.86, 6.85], [-3.21, -0.0, 8.32], [-4.79, -2.76, 8.24], [-1.62, 0.92, 9.25], [-3.18, -1.83, 9.38], [-4.83, -0.94, 10.34], [-1.58, -0.91, 10.33], [-3.2, 1.85, 12.4], [-4.8, -0.92, 12.4], [-3.2, 1.85, 14.46], [-4.8, -0.92, 14.46], [-1.6, 2.77, 15.49], [-3.2, 0.0, 15.49], [-4.8, 0.92, 16.52], [-1.6, 0.92, 16.52], [-1.6, 0.92, 18.59], [-4.8, 0.92, 18.59], [-1.6, 0.92, 20.64], [-4.83, 0.9, 20.67], [-4.82, -0.94, 21.76], [-3.21, 1.84, 21.59], [-3.19, 0.0, 22.73], [-1.65, 2.74, 22.72], [-1.98, 0.7, 24.28], [-1.68, 0.86, 46.72], [-3.44, -0.16, 46.92], [-4.69, 0.97, 46.12], [-6.34, 0.02, 45.87], [-3.92, 1.42, 44.36], [-2.28, 2.36, 44.13], [-0.98, 1.27, 43.3], [-3.87, -0.4, 43.25], [-1.48, 0.98, 41.22], [-3.39, -0.13, 41.15], [-4.68, 0.98, 40.27], [-6.33, 0.03, 40.11], [-3.93, 1.42, 38.59], [-2.28, 2.37, 38.43], [-0.99, 1.26, 37.54], [-3.89, -0.4, 37.47], [-1.48, 0.98, 35.46], [-3.39, -0.13, 35.38], [-4.68, 0.98, 34.5], [-6.33, 0.03, 34.34], [-3.93, 1.42, 32.82], [-2.28, 2.37, 32.66], [-0.99, 1.26, 31.77], [-3.89, -0.4, 31.7], [-1.48, 0.98, 29.69], [-3.39, -0.12, 29.62], [-4.68, 0.98, 28.74], [-6.32, 0.03, 28.59], [-3.92, 1.42, 27.06], [-2.25, 2.39, 26.88], [-0.95, 1.29, 26.04], [-3.89, -0.41, 25.93]], "largest_force_eV_per_A": 0.049}, "notes_on_the_results": {"warnings": ["Alone, the slab of AgScO₂ has states deep in its gap, as a face that isn't fully reconstructed does. Its bare levels, the dipole and the work may therefore be far from a real surface's, and so may the line-up where the crystals hardly bond.", "The joined cell has rearranged, moving an atom of Ag in AgScO₂ by 1.5 Å, and another search could end elsewhere.", "Alone, the slab of AgScO₂ has rearranged, moving an atom of Ag by 1.8 Å, much as in the joined cell. Its bare levels are that slab's, and the work is measured against it."]}, "run_times": ["structure search with the learned potential PET-MAD and D3 (56 atoms): 118 s on 16 vCPUs (AMD EPYC).", "r²SCAN+rVV10 potentials and edges of a bulk crystal in our DFT code, 2 runs (4 to 8 atoms): 5 s each on 16 vCPUs (AMD EPYC).", "HSE06 band edges of a bulk crystal in our DFT code, 2 runs (4 to 8 atoms): 9 s each on 16 vCPUs (AMD EPYC).", "r²SCAN+rVV10 relaxation of a slab in our DFT code, 3 runs (24 to 56 atoms): 40 to 178 s each on 16 vCPUs (AMD EPYC, Intel Xeon).", "r²SCAN+rVV10 single point of a slab in our DFT code, 3 runs (24 to 56 atoms): 11 to 61 s each on 16 vCPUs (AMD EPYC, Intel Xeon)."]}